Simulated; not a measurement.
{"capacitor": "A film of polar (Pca2₁) Hf₀.₅Zr₀.₅O₂ (001), 8 cation planes thick, at the polar bulk's lattice, between N-ended MoN(0001) electrodes", "model": "It's a periodic stack at 0 K, which starts as one domain with abrupt, coherent interfaces, though the search may move their outermost anions. One slab of the electrode joins the film's top to the next image's bottom, which shorts the capacitor. The cell's area is 26.4 Å², each plane has 2 of the film's cations, and the electrodes are strained onto it. The alloy is one ordered arrangement, with the same composition in every layer, so its gap can differ from a random alloy's. Unless a change is named, the film starts stoichiometric, with each face ending in half of a plane of O, one for each outermost cation. Polarisation is counted from the cubic fluorite's, with every O kept between its two planes of cations.", "method": "Plane-wave PAW DFT in VASP 6.6.1 at 520 eV, with 6 irreducible k-points, Gaussian smearing of 0.15 eV and no spin. For each face the learned potential PET-MAD proposed structures, from a basin-hopping search of the registry and the outermost atoms' places, at one orientation of the electrode. Where it found several low ones, they were ranked by three DFT steps each, in a film of 6 cation planes whose middle was held as in the bulk. The whole stack's atoms and its third cell vector were then relaxed in r²SCAN+rVV10, with PET-MAD proposing the steps. Every other method is a single point on that structure. A barrier is the distance from the Fermi level to the film's band edge, extrapolated to its outermost cations along the straight line of the electrostatic potential at its middle's atoms, whose slope is the field. In a polar (001) fluorite that line is fitted with a tail from each face, which falls to 31% a plane, so its field is the one that the middle would have without the faces' distortions. r²SCAN+rVV10's edges are those of a crystal that repeats the film's middle, on a Γ-centred mesh and without spin–orbit coupling. Each other method's edges are those, moved by its difference from r²SCAN+rVV10 in the bulk. r²SCAN+rVV10, PBEsol, LDA and RPBE, whose gaps are too small, are each self-consistent in the whole stack, as is TASK, whose gap is wider. The values with HSE06's edges keep r²SCAN+rVV10's potential and Fermi level in the stack. Here HSE06 is also self-consistent in the whole stack, electrode included, on a coarser mesh of 2 irreducible k-points. Its difference from r²SCAN+rVV10 on that mesh is added to r²SCAN+rVV10's values on the usual one. A hybrid isn't reliable in metals, so neither HSE06 value is a reference for the other. As a second code, Quantum ESPRESSO 7.5 repeats PBEsol on the same structure and k-points, with PseudoDojo's norm-conserving pseudopotentials at 84 Ry.", "known_errors": "These ideal interfaces miss our marks against measured ones, which are rough, oxidised and full of defects. Our 52 barriers with HSE06's edges are a mean of 0.6 eV (28%) off, counting three that we couldn't calculate as wholly wrong, and their changes between electrodes 0.47 eV (94%), with 71% of signs right. In GaN the Fermi level always came out too near the valence band, by up to 1.2 eV. In our own tests, HSE06 in the whole stack differed from its edges alone by a mean of 0.15 eV, and by up to 0.7 (25%). An electrode twice as thick moved two stacks' barriers by up to 0.07 eV (3%), and Quantum ESPRESSO matched VASP's PBEsol barriers to a mean of 0.01 eV (under 1%). Faces of nearly the same energy can have very different barriers, and the search can miss a lower one. Between HfO₂, Hf₀.₅Zr₀.₅O₂ and ZrO₂ on one electrode, beyond the usual shift between those films, 30% of the barriers differed by over 0.25 eV (14% of their mean), and the worst by 2.5 eV, which can reverse the change on switching. So such a difference may come from the face that was found, and not from the film or electrode.", "numerical_checks": "The relaxation took 7 DFT points, and left a largest force of 0.024 eV/Å. With the faces' tails fitted, r²SCAN+rVV10's voltage across the film, as the top's barrier less the bottom's, is 0.68 V, where a plain line gives 0.35. A single point with spin ended with no moment over 0.05 µB. A finer k-mesh moves PBEsol's barriers by up to 0.095 eV (2.4% of its gap), and the voltage across the film from 0.676 to 0.678 V (by 0%).", "doubts": ["The electrode is strained by up to 8.1%.", "Some of these results are doubtful; see the notes after them."], "the_film's_bulk": {"lattice": "stress-free", "atoms_in_its_cell": 12, "that_cell's_r²SCAN+rVV10_edges_A": [5.245, 5.035, 5.057], "angles_deg": [90.0, 90.0, 90.0], "gaps_eV": {"r²SCAN+rVV10": 4.59, "PBEsol": 4.03, "LDA": 3.97, "RPBE": 4.14, "TASK": 5.33, "HSE06": 5.75}, "the_polar_phase's_r²SCAN+rVV10_polarisation_across_the_film_uC_per_cm2": 54.7, "its_PBEsol_optical_permittivity": 5.22}, "the_electrodes": {"crystal": "NiAs-type MoN", "face": "N-ended MoN(0001)", "r²SCAN+rVV10_bulk_a_b_c_A": [2.852, 2.852, 5.681], "principal_strains_to_fit_the_film_percent": [1.9, -8.1], "atomic_planes": 7, "atoms_in_its_first_plane": {"N": 4}}, "outcome_polarised_upwards": "It stays polar, with 108% of the bulk's polarisation across its middle.", "barriers_at_the_bottom_and_top_eV": {"HSE06's edges on r²SCAN+rVV10's line-up": {"for_electrons": [2.93, 3.61], "for_holes": [2.86, 2.18]}, "r²SCAN+rVV10": {"for_electrons": [2.51, 3.19], "for_holes": [2.12, 1.44]}, "PBEsol": {"for_electrons": [2.15, 2.82], "for_holes": [1.92, 1.24]}, "LDA": {"for_electrons": [2.14, 2.79], "for_holes": [1.88, 1.22]}, "RPBE": {"for_electrons": [2.21, 2.9], "for_holes": [1.97, 1.27]}, "TASK": {"for_electrons": [2.94, 3.7], "for_holes": [2.42, 1.66]}, "HSE06 in the whole stack": {"for_electrons": [2.98, 3.72], "for_holes": [2.81, 2.07]}, "PBEsol in Quantum ESPRESSO": {"for_electrons": [2.17, 2.84], "for_holes": [1.9, 1.24]}}, "barriers_on_the_coarser_mesh_eV": {"r²SCAN+rVV10": {"for_electrons": [2.62, 3.3], "for_holes": [2.01, 1.33]}, "HSE06": {"for_electrons": [3.1, 3.83], "for_holes": [2.69, 1.96]}}, "notes_on_the_results": {"doubts": ["In this stack, the bottom electrode's plane 1, counted from the film, slid over the next by 1.5 Å, out of its crystal's stacking.", "In this stack, the top electrode's plane 1, counted from the film, slid over the next by 1.5 Å, out of its crystal's stacking."]}, "run_times": ["search for an interface's structure with the learned potential PET-MAD, 2 runs (52 atoms): 259 to 409 s each on 32 vCPUs (AMD EPYC, Intel Xeon).", "first relaxation of a capacitor with the learned potential PET-MAD, 6 runs (64 to 76 atoms): 15 to 28 s each on 8 vCPUs (AMD EPYC).", "PBEsol single points of a capacitor, and of a crystal that repeats its film's middle, in Quantum ESPRESSO (76 atoms): 1,202 s on 32 vCPUs (AMD EPYC)."]}